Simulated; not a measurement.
{"formula": "Ag4InP10", "space_group": "R3m", "property": "orbital make-up of the electronic states", "method": {"name": "r²SCAN, with Löwdin's projections of the states", "program": "our DFT code", "known_error": "In our tests on 61 crystals, our DFT code and VASP agreed within 0.05 eV on a centre and 1 point on a share nine times in ten, but another choice of orbitals often changes a share by 10 to 60% of itself, and typically moves a centre by 0.1 eV, or by 0.3 for an early metal's d and 0.7 for a metal's p."}, "notes": ["Our DFT code projects the states on free atoms' orbitals, made orthogonal by Löwdin's method, and our own script averages over energy, so counts and shares are approximate.", "A shell's centre is the mean energy of the middle 80% of its filled states, over all its element's atoms, and its marks are the means around their 10% and 90% points. Its count includes its share of the bonds, so a formally empty shell has one too.", "Energies are from the Fermi level, and states are counted down to −12 eV, or −17 for In 5s, In 5p and P 3p. A shell may have gaps between its marks, so its centre is a mean and needn't be a level. Weight in a distant band can pull a mark far out, and the centre too.", "Densities of states are of both spins, and are converged to about 5%, except beside narrow peaks and in dips. Those at the Fermi level are averaged over about 0.1 eV, so beside a steep edge they take in its tail.", "The rest of the states lies in shells that aren't named, such as most elements' outer s, or in no orbital, as between the atoms. Most metals' empty p shells aren't projected on, so their neighbours' counts and shares take in part of that weight.", "These states are calculated without spin–orbit coupling, which would split In 5p."], "values": {"filled_shells": {"Ag 4d": {"electrons_per_atom": 9.8, "centre_eV": -4.29, "lower_mark_eV": -5.4, "upper_mark_eV": -2.7}, "In 5s": {"electrons_per_atom": 1.3, "centre_eV": -5.25, "lower_mark_eV": -8.6, "upper_mark_eV": -1.4}, "In 5p": {"electrons_per_atom": 1.9, "centre_eV": -3.37, "lower_mark_eV": -10.6, "upper_mark_eV": -0.5}, "P 3p": {"electrons_per_atom": 3.5, "centre_eV": -3.98, "lower_mark_eV": -9.3, "upper_mark_eV": -0.7}}, "states_at_the_fermi_level_per_eV_per_atom": 0.35, "mean_states_per_eV_per_atom_in_ranges_from_the_fermi_level": {"−1.5 to 0 eV": 0.52, "−0.3 to 0 eV": 0.45, "0 to 0.3 eV": 0.2, "0 to 1.5 eV": 0.046}, "shares_at_the_fermi_level_percent": {"P 3p": 64, "Ag 4d": 13, "In 5p": 7, "In 5s": 4, "the rest": 12}, "states_at_the_fermi_level_per_eV_per_atom_of_its_element": {"Ag 4d": 0.17, "In 5s": 0.19, "In 5p": 0.39, "P 3p": 0.33}}, "structure": {"cell": {"a": 7.476, "c": 18.767}, "sites": [["Ag", "3a", 0, 0, 0], ["Ag", "9b", 0.1321, 0.8679, 0.4629], ["In", "3a", 0, 0, 0.5875], ["P", "3a", 0, 0, 0.1305], ["P", "9b", 0.1559, 0.8441, 0.3283], ["P", "9b", 0.1736, 0.8264, 0.8347], ["P", "9b", 0.1756, 0.8244, 0.9513]], "relaxed_in": "r²SCAN", "starting_structure": "a guess, made by putting other elements into another crystal's structure, and relaxing or resizing it with learned potentials"}, "ground_state": {"method": "r²SCAN", "program": "our DFT code", "energy_above_hull_meV_per_atom": 21, "magnetic_order": "none"}, "notes_on_the_results": {"notes": ["Within 1.5 eV of the Fermi level the density of states, per eV and atom and averaged over about 0.1 eV, is highest (0.61) at −0.85 eV. It stays above half of that from −2.73 to +0.08 eV, which reaches beyond those 1.5 eV. Unaveraged, it is under 0.002, as in a gap or a very light band, from about +0.59 to +1.39 eV.", "The remaining notes are on the crystal's structure and ground state.", "The ground state's Fermi level lies about 0.6 eV below a gap of about 0.7 eV, with 1 hole between them for every 15 atoms."]}, "run_times": {"this_property": ["Our DFT code, r²SCAN single point with density of states (15 atoms, 6×6×6 k-mesh, 11×11×11 k-mesh for the density of states): 50 s on 16 vCPUs (AMD EPYC)."]}}